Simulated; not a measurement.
{"material": "I4/mcm Nb₅Si₃(101) on C2/c Nb₂O₅(100)", "family": "metals on semiconductors and insulators", "design": {"substrate": "Nb2O5", "film": "Nb5Si3", "fit": 1}, "method": "One abrupt interface between two stoichiometric slabs in vacuum, at 0 K, with the film strained to the substrate. Indices are on the axes of each space group's standard setting. Each crystal was relaxed beforehand in r²SCAN+rVV10 in VASP. The learned potential PET-MAD ranked its faces and endings, and with D3 chose the arrangement, and but for magnetic metals and some other magnets set the film's thinning and inner displacements and each slab's far face, which DFT holds as they are. r²SCAN+rVV10 in our DFT code (PAW, 480 eV, dipole correction) relaxed up to 6 Å on each side of the interface, and the same atoms of each slab alone, for up to three pairs of endings. The values are those of the pair with the highest work of separation less the cost of its two cuts, which is the potential's less what the bare slabs gain in DFT. Band edges are those of the unstrained bulk crystals in HSE06, plus any spin–orbit shift from r²SCAN in VASP, lined up by the atoms' potentials in each slab's middle, and followed to the interface along any field there.", "check_against_measurements": {"summary": "The barriers were compared with published measurements on 249 pairs, whatever face was measured and with a pair's two barriers related by its measured gap, and were 0.45 eV off for electrons and 0.53 for holes (root mean square), with the largest misses on wide gaps. Their differences between two substrates under one metal beat predicting none, though for electrons only narrowly without the gaps of over 5 eV, but those between two metals on one substrate didn't: they were 0.44 eV off against 0.38, though 70% of those measured at 0.2 eV or more had the right sign. The works were compared with those of 62 pairs, mostly from liquid drops on ceramics or glass and then raised by 28% (the median by which the solid metals' calculated surface energies exceed their liquids' measured surface tensions), and were 0.76 J/m² too high on average, most of all on nitrides, SiC and diamond, and their differences were worse than predicting none (1.04 against 0.54 J/m²). The dipole is unchecked. Where two metals' barriers were calculated to differ by 0.65 eV or more, the measured difference was typically a third of that, so a ranking of metals is the calculation's, and may not hold in real contacts. The 25 electron barriers that were calculated at 0.6 eV or less, with 1.5 eV or more for holes, were 0.5 eV too low on average. About a fifth of the library was added after this comparison: most of its magnets, ordered alloys and semimetals, every crystal of over 24 atoms, and those with Pr, Nd or a noble gas. Eleven electron barriers with those metals, seven of them Cr's, were then 0.77 eV off, or 0.43 without Cr on BN, which was 2.2 eV too low. Three more were stopped unfinished.", "properties": {"electron barrier": {"bar": "missed, with an error in a change of substrate of 0.63 eV, against a bar of 0.40 and 1.31 for predicting no change", "least_change_taken_as_resolved": "0.65 eV"}, "hole barrier": {"bar": "missed, with an error in a change of substrate of 0.80 eV, against a bar of 0.40 and 1.71 for predicting no change", "least_change_taken_as_resolved": "0.8 eV"}}, "failed": {"a barrier's change between two metals on one substrate": "an error of 0.44 eV, against a bar of 0.40 and 0.38 for predicting no change", "work of separation": "an error in a change of 1.04 J/m², against a bar of 0.45 and 0.54 for predicting no change"}}, "known_limit": "Against measurements of liquid metals on crystals with a gap, this method's works of separation did worse than predicting no change. They are those of ideal, clean faces, and can be many times the measured ones, above all on diamond, SiC and nitrides. Our DFT code often warns that a k-mesh, which is shifted off Γ, lacks the crystal's symmetry. For 107 bulk crystals with that warning, the HSE06 gaps were within 0.1 eV of VASP's. Its effect on the slabs is untested.", "warnings": ["Nothing tests how far the two crystals would react in time, or whether this interface could be grown. Other faces, endings or oxygen contents can give very different values."], "caution": "Some of these results are doubtful; see the notes after them.", "substrate": {"formula": "Nb2O5", "space_group": "C2/c", "lattice_lengths_A": [12.77, 4.868, 5.545], "face": "(100)", "cells_in_the_ending": 1, "outer_planes_before_relaxing": "O₂, Nb₂ at 0.8 Å, O₂ at 1.2 Å, O₂ at 2.5 Å", "on_the_relaxed_bare_face": "each element's outermost atom lies at a depth of 0.0 Å for O and 0.8 Å for Nb", "hse06_gap_eV": 4.11, "r2scan_rvv10_gap_without_spin_orbit_coupling_eV": 3.09, "spin_orbit_coupling_included": true, "bare_ionisation_energy_eV": 8.87, "bare_electron_affinity_eV": 4.76}, "film": {"formula": "Nb5Si3", "space_group": "I4/mcm", "lattice_lengths_A": [10.031, 10.031, 5.051], "face": "(101)", "cells_in_the_ending": 1, "outer_planes_before_relaxing": "Nb, Nb at 0.7 Å, NbSi at 1.2 Å, Nb₂Si at 1.5 Å", "on_the_relaxed_bare_face": "each element's outermost atom lies at a depth of 0.0 Å for Nb and 0.8 Å for Si", "note": "The lattice lengths are the unstrained crystal's, and the bare levels the strained film's.", "bare_work_function_eV": 3.69}, "fit": "1 cell of Nb₅Si₃(101) on 2 of Nb₂O₅(100), with [1-1-1] along [011], in 54.0 Å² and 132 atoms; the film is strained by −1.3% and −2.9% in the plane and +2.0% along its normal", "values": {"electron_barrier_eV": 0.22, "hole_barrier_eV": 3.89, "work_of_separation_J_per_m2": 2.64, "shortest_distance_across_A": 2.09, "interface_dipole_eV": -1.29}, "standard_errors": {"electron_barrier_eV": 0.2, "hole_barrier_eV": 0.2, "interface_dipole_eV": 0.2}, "definitions": {"electron_barrier_eV": "The substrate's conduction edge less the Fermi level.", "hole_barrier_eV": "The Fermi level less the substrate's valence edge.", "work_of_separation_J_per_m2": "The energy to part the interface into two relaxed slabs, with the film still strained.", "shortest_distance_across_A": "The shortest distance between an atom of the substrate and one of the film.", "interface_dipole_eV": "How far joining raises the film's levels against the substrate's, from where a common vacuum level puts them.", "standard_errors": "Rough allowances for tied endings, a field in a slab, charge in r²SCAN's bands or a semimetal's gap on the k-mesh. They aren't statistical, and leave out the method's own error."}, "search": ["the learned potential PET-MAD, with D3's dispersion, relaxed 48 placings of 3 pairs of endings, and has a work of separation of 2.94 J/m² for this one", "Nb₂O₅ ends, before relaxing and in one cell of its face, in O₂, Nb₂ at 0.8 Å, O₂ at 1.2 Å, O₂ at 2.5 Å", "Nb₅Si₃ ends, before relaxing and in one cell of its face, in Nb, Nb at 0.7 Å, NbSi at 1.2 Å, Nb₂Si at 1.5 Å"], "other_endings": ["in the same DFT with Nb₅Si₃ ending in Nb, NbSi at 0.5 Å, Nb₂Si at 0.8 Å, Si at 1.2 Å, which ranks 0.31 J/m² behind: electron barrier 0.39 eV, hole barrier 3.72 eV, dipole −1.23 eV and work of separation 2.19 J/m², with a bare work function of 3.93 eV for Nb₅Si₃ and Nb–O nearest across (its joined cell's furthest atom, of Nb, moved 0.68 Å; less sure, for states deep in a bare slab's gap)", "in the same DFT with Nb₅Si₃ ending in NbSi, Nb₂Si at 0.4 Å, Si at 0.8 Å, Nb at 1.2 Å, which ranks 0.43 J/m² behind: electron barrier 0.26 eV, hole barrier 3.85 eV, dipole −1.00 eV and work of separation 2.19 J/m², with a bare work function of 4.02 eV for Nb₅Si₃ and Si–O nearest across (its joined cell's furthest atom, of Nb, moved 1.12 Å; less sure, for charge in r²SCAN's own bands, states deep in a bare slab's gap and the start of a reaction or of mixing)"], "bonding": "shortest distance across 2.09 Å (Nb–O, the film's atom first); contacts within 1.17 times their covalent radii and 0.7 Å of both atoms' shortest: Nb–O 18.5 per nm² at 2.09–2.23 Å, Si–Nb 1.9 per nm² at 2.59 Å, Nb–Nb 1.9 per nm² at 2.69 Å", "structure": {"cell_A": [[4.868, 5.545, 0.0], [-4.868, 5.545, 0.0], [0.0, 0.0, 44.8]], "symbols": "O O Nb Nb O O O O O O Nb Nb O O O O Nb Nb O O O O O O Nb Nb O O O O Nb Nb O O O O O O Nb Nb O O O O Nb Nb O O O O O O Nb Nb O O O O Nb Nb O O O O O O Nb Nb O O O O Nb Nb O O O O O O Nb Nb O O Si Nb Nb Si Nb Si Nb Nb Si Nb Nb Si Nb Si Nb Nb Si Nb Nb Si Nb Si Nb Nb Si Nb Nb Si Nb Si Nb Nb Si Nb Nb Si Nb Si Nb Nb Si Nb Nb Si Nb Si Nb Nb", "substrate_atoms": 84, "positions_from_the_learned_potential_A": [[0.14, 5.12, 6.96], [-0.14, 7.89, 6.96], [1.08, 3.54, 7.76], [-1.09, 6.31, 7.76], [-2.54, 7.67, 7.74], [2.54, 4.9, 7.74], [-0.51, 6.41, 9.55], [0.51, 3.64, 9.55], [-2.15, 8.32, 10.89], [2.15, 5.55, 10.89], [-1.18, 6.86, 11.29], [1.18, 4.09, 11.29], [-0.35, 10.52, 12.1], [0.35, 2.2, 12.1], [-2.08, 6.69, 13.19], [2.08, 3.91, 13.19], [3.61, 4.81, 14.0], [1.26, 2.03, 14.0], [-0.28, 8.89, 14.38], [0.28, 0.57, 14.38], [1.95, 2.5, 15.72], [2.92, 5.27, 15.72], [0.28, 4.43, 17.06], [-0.28, 7.2, 17.06], [1.26, 2.97, 17.45], [-1.26, 5.74, 17.45], [-2.79, 6.63, 18.26], [2.79, 3.86, 18.26], [0.24, 2.73, 19.34], [-0.21, 5.51, 19.32], [-3.75, 6.54, 20.24], [-1.15, 9.21, 20.07], [2.51, 5.22, 20.96], [-2.31, 7.94, 20.63], [-0.16, 9.5, 21.77], [0.26, 1.19, 21.91], [-2.09, 6.75, 23.26], [2.34, 3.94, 23.44], [3.68, 5.25, 22.93], [1.22, 2.22, 23.83], [-0.11, 8.69, 24.24], [0.3, 6.07, 24.48], [0.14, 10.67, 6.96], [-0.14, 2.35, 6.96], [1.08, 9.08, 7.76], [3.78, 6.31, 7.76], [2.33, 7.67, 7.74], [-2.33, 4.9, 7.74], [-0.51, 0.87, 9.55], [0.51, 9.19, 9.55], [-2.15, 2.78, 10.89], [-2.72, 5.55, 10.89], [3.68, 6.86, 11.29], [1.18, 9.64, 11.29], [-0.35, 4.97, 12.1], [0.35, 7.74, 12.1], [2.79, 6.69, 13.19], [-2.79, 3.91, 13.19], [-1.26, 4.81, 14.0], [1.26, 7.58, 14.0], [-0.28, 3.34, 14.38], [0.28, 6.12, 14.38], [1.95, 8.04, 15.72], [-1.95, 5.27, 15.72], [0.28, 9.97, 17.06], [-0.28, 1.66, 17.06], [1.26, 8.51, 17.45], [3.61, 5.74, 17.45], [2.08, 6.63, 18.26], [-2.08, 3.86, 18.26], [0.32, 8.22, 19.37], [4.55, 5.52, 19.35], [1.23, 6.39, 20.16], [-1.25, 3.71, 20.14], [-2.54, 5.19, 20.56], [2.39, 8.0, 20.86], [-0.21, 4.21, 21.6], [0.28, 6.74, 21.84], [2.64, 6.87, 23.21], [-2.51, 4.25, 23.02], [-0.84, 5.4, 23.03], [1.29, 8.33, 22.89], [-0.33, 3.64, 24.08], [0.11, 0.41, 24.3], [4.16, 5.78, 37.84], [1.62, 5.33, 37.64], [0.92, 2.2, 37.74], [0.8, 7.83, 37.71], [-3.25, 4.8, 37.35], [-0.74, 4.27, 37.32], [-1.39, 8.99, 36.86], [3.0, 7.64, 36.29], [-2.46, 6.86, 35.72], [0.07, 6.34, 35.55], [0.81, 3.29, 35.44], [0.82, 8.83, 35.41], [0.08, 0.26, 35.19], [2.42, 5.36, 35.0], [-1.91, 4.54, 34.61], [-1.32, 8.74, 33.91], [-0.77, 2.41, 33.52], [1.57, 7.46, 33.29], [0.84, 4.42, 33.14], [0.83, 9.96, 33.11], [-3.3, 6.93, 32.96], [-0.77, 6.44, 32.73], [3.56, 5.67, 32.33], [-1.9, 4.3, 31.65], [2.43, 3.52, 31.24], [0.09, 8.57, 31.0], [0.82, 5.54, 30.84], [-4.04, 5.54, 30.84], [0.09, 2.5, 30.67], [2.42, 7.54, 30.43], [-1.88, 6.77, 30.05], [3.58, 5.38, 29.36], [-0.74, 4.65, 28.94], [-3.28, 4.12, 28.76], [0.83, 6.69, 28.5], [0.86, 1.09, 28.59], [1.61, 3.62, 28.44], [-0.7, 8.71, 27.98], [-1.29, 2.32, 27.82], [-1.84, 6.49, 27.12], [2.46, 5.67, 26.79], [0.15, 10.91, 26.4], [0.81, 7.71, 25.84], [0.97, 2.26, 26.39], [0.12, 4.67, 25.98], [-2.43, 4.15, 26.23], [3.08, 3.5, 25.4], [-1.32, 2.0, 24.99]], "relaxed_positions_A": [[0.14, 5.12, 6.96], [-0.14, 7.89, 6.96], [1.08, 3.54, 7.76], [-1.09, 6.31, 7.76], [-2.54, 7.67, 7.74], [2.54, 4.9, 7.74], [-0.51, 6.41, 9.55], [0.51, 3.64, 9.55], [-2.15, 8.32, 10.89], [2.15, 5.55, 10.89], [-1.18, 6.86, 11.29], [1.18, 4.09, 11.29], [-0.35, 10.52, 12.1], [0.35, 2.2, 12.1], [-2.08, 6.69, 13.19], [2.08, 3.91, 13.19], [3.61, 4.81, 14.0], [1.26, 2.03, 14.0], [-0.28, 8.89, 14.38], [0.28, 0.57, 14.38], [1.95, 2.5, 15.72], [2.92, 5.27, 15.72], [0.28, 4.43, 17.06], [-0.28, 7.2, 17.06], [1.26, 2.97, 17.45], [-1.26, 5.74, 17.45], [-2.79, 6.63, 18.26], [2.79, 3.86, 18.26], [0.26, 2.75, 19.32], [-0.24, 5.53, 19.3], [-3.75, 6.55, 20.25], [-1.13, 9.23, 20.1], [2.45, 5.18, 20.92], [-2.27, 7.92, 20.58], [-0.17, 9.55, 21.78], [0.33, 1.34, 21.89], [-2.13, 6.74, 23.22], [2.26, 3.94, 23.48], [3.63, 5.18, 23.03], [1.14, 2.23, 23.87], [-0.2, 8.75, 24.22], [0.31, 6.17, 24.45], [0.14, 10.67, 6.96], [-0.14, 2.35, 6.96], [1.08, 9.08, 7.76], [3.78, 6.31, 7.76], [2.33, 7.67, 7.74], [-2.33, 4.9, 7.74], [-0.51, 0.87, 9.55], [0.51, 9.19, 9.55], [-2.15, 2.78, 10.89], [-2.72, 5.55, 10.89], [3.68, 6.86, 11.29], [1.18, 9.64, 11.29], [-0.35, 4.97, 12.1], [0.35, 7.74, 12.1], [2.79, 6.69, 13.19], [-2.79, 3.91, 13.19], [-1.26, 4.81, 14.0], [1.26, 7.58, 14.0], [-0.28, 3.34, 14.38], [0.28, 6.12, 14.38], [1.95, 8.04, 15.72], [-1.95, 5.27, 15.72], [0.28, 9.97, 17.06], [-0.28, 1.66, 17.06], [1.26, 8.51, 17.45], [3.61, 5.74, 17.45], [2.08, 6.63, 18.26], [-2.08, 3.86, 18.26], [0.33, 8.26, 19.34], [4.53, 5.55, 19.34], [1.21, 6.4, 20.19], [-1.23, 3.71, 20.16], [-2.58, 5.16, 20.56], [2.44, 7.96, 20.81], [-0.24, 4.27, 21.61], [0.27, 6.79, 21.83], [2.68, 6.87, 23.25], [-2.54, 4.19, 23.05], [-0.89, 5.43, 23.1], [1.24, 8.3, 22.97], [-0.34, 3.7, 24.14], [0.11, 0.41, 24.31], [4.15, 5.86, 37.92], [1.61, 5.4, 37.72], [0.91, 2.27, 37.82], [0.79, 7.91, 37.79], [-3.26, 4.88, 37.43], [-0.75, 4.35, 37.4], [-1.4, 9.06, 36.93], [2.99, 7.72, 36.37], [-2.47, 6.94, 35.8], [0.06, 6.41, 35.63], [0.8, 3.37, 35.51], [0.81, 8.9, 35.48], [0.07, 0.34, 35.27], [2.41, 5.44, 35.08], [-1.92, 4.61, 34.69], [-1.33, 8.82, 33.99], [-0.78, 2.48, 33.6], [1.56, 7.54, 33.36], [0.83, 4.49, 33.21], [0.82, 10.04, 33.18], [-3.31, 7.01, 33.04], [-0.78, 6.51, 32.81], [3.55, 5.74, 32.4], [-1.91, 4.37, 31.72], [2.42, 3.6, 31.32], [0.08, 8.65, 31.08], [0.81, 5.62, 30.91], [-4.05, 5.62, 30.91], [0.08, 2.58, 30.75], [2.41, 7.61, 30.48], [-1.9, 6.86, 30.09], [3.57, 5.45, 29.43], [-0.76, 4.72, 29.03], [-3.3, 4.2, 28.82], [0.81, 6.76, 28.55], [0.84, 1.18, 28.63], [1.59, 3.7, 28.5], [-0.73, 8.78, 28.04], [-1.31, 2.4, 27.88], [-1.88, 6.55, 27.17], [2.44, 5.76, 26.88], [0.15, 10.99, 26.45], [0.71, 7.82, 25.9], [0.94, 2.36, 26.44], [0.15, 4.77, 25.99], [-2.46, 4.18, 26.27], [3.01, 3.6, 25.46], [-1.28, 1.99, 25.01]], "largest_force_eV_per_A": 0.065}, "notes_on_the_results": {"warnings": ["Alone, the slab of Nb₂O₅ has states deep in its gap, as a face that isn't fully reconstructed does. Its bare levels, the dipole and the work may therefore be far from a real surface's, and so may the line-up where the crystals hardly bond.", "The Fermi level has reached r²SCAN's own conduction band, whose carriers hold it back, so the barriers are less sure. The edges are read just behind the relaxed atoms.", "The crystals have begun to react or mix, and the values include that. These atoms have lost at least half of their shortest bonds to their own crystal, and are bonded to the other: 1 O of Nb₂O₅ (from Nb to Nb)."]}, "run_times": ["structure search with the learned potential PET-MAD and D3 (132 atoms): 442 s on 16 vCPUs (AMD EPYC).", "r²SCAN+rVV10 potentials and edges of a bulk crystal in our DFT code (14 atoms): 8 s on 16 vCPUs (Intel Xeon).", "HSE06 band edges of a bulk crystal in our DFT code (14 atoms): 19 s on 16 vCPUs (Intel Xeon).", "r²SCAN+rVV10 relaxation of a slab in our DFT code, 7 runs (48 to 132 atoms): 35 to 679 s each on 16 vCPUs (AMD EPYC, Intel Xeon).", "r²SCAN+rVV10 single point of a slab in our DFT code, 7 runs (48 to 132 atoms): 38 to 204 s each on 16 vCPUs (AMD EPYC)."]}